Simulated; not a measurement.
{"formula": "Ba2AgAlS4", "space_group": "P2_1/c", "property": "phonon spectrum", "method": {"name": "harmonic phonons by finite displacements in r²SCAN+rVV10", "program": "The DFT code for the forces and phonopy 4.13 for the interpolation, with our own scripts for the force constants and sums", "known_error": "In our tests of r²SCAN on insulators without moments, the highest optical frequency at Γ, without any longitudinal shift, was typically 1.3% from the measured one (91 crystals) and the entropy at 298 K 1.2% (62), with nine in ten within about 6 and 4%, but one soft polar mode was 30% too low."}, "notes": ["The force constants are from frozen waves at 8 distinct wavevectors, on a superlattice that is at least 14 Å across.", "The LO–TO splitting is from Born charges and ε∞ found by perturbation theory with r²SCAN.", "The optical frequencies at Γ are without the shift of the longitudinal modes.", "The sums over the modes are given whether or not the crystal survives to each temperature, and leave out anharmonicity and thermal expansion.", "An instability between the calculated wavevectors could be missed, as could a weak one to a uniform strain.", "The Debye temperature is that of a Debye spectrum with the same mean frequency, and can lie far from the usual one, which rests on the sound waves.", "The dispersion's lines are in the reciprocal axes of the conventional cell, and run from Γ up to the wave that doubles the primitive cell. A point with * is interpolated, which is least sure for the lowest branches, and can make a real mode imaginary. At ζ = 0 the longitudinal modes have their shift for that direction. Only the lowest and the highest modes are listed, and … stands for the rest.", "Wavevectors q are in the reciprocal axes of the conventional cell.", "The remaining notes are on the crystal's structure and ground state.", "r²SCAN+rVV10 puts Cu's and Ag's filled d levels too high, so such a compound's gap is typically 0.6 to 1.1 eV too narrow, and can close."], "values": {"has_imaginary_modes": false, "highest_frequency_cm-1": 489, "optical_frequencies_at_gamma_cm-1": [21, 45, 46, 47, 49, 49, 51, 53, 54, 59, 59, 63, 64, 66, 67, 68, 70, 72, 76, 77, 77, 78, 80, 81, 83, 83, 83, 88, 94, 95, 96, 97, 100, 101, 103, 105, 105, 107, 118, 119, 123, 143, 146, 151, 154, 154, 157, 158, 158, 162, 163, 165, 167, 171, 174, 183, 184, 205, 207, 208, 210, 210, 212, 217, 221, 224, 226, 239, 240, 245, 246, 247, 247, 271, 274, 279, 285, 358, 359, 360, 363, 408, 408, 410, 411, 420, 421, 423, 424, 458, 464, 466, 482], "highest_longitudinal_frequency_at_gamma_cm-1": 489, "frequencies_at_zone_boundary_cm-1": {"q = (0, 0, 1/2)": [16, 16, 32, 32, 46, 46, 48, 48, 50, 50, 53, 53, 57, 57, 61, 61, 66, 66, 69, 69, 73, 73, 74, 74, 78, 78, 80, 80, 83, 83, 85, 85, 100, 100, 101, 101, 102, 102, 106, 106, 113, 113, 122, 122, 148, 148, 152, 152, 157, 157, 162, 162, 164, 164, 169, 169, 177, 177, 184, 184, 206, 206, 209, 209, 211, 211, 220, 220, 225, 225, 240, 240, 244, 244, 248, 248, 275, 275, 288, 288, 360, 360, 362, 362, 408, 408, 411, 411, 421, 421, 424, 424, 460, 460, 486, 486], "q = (0, 1/2, 1/2)": [30, 30, 43, 43, 46, 46, 50, 50, 53, 53, 54, 54, 58, 58, 58, 58, 71, 71, 73, 73, 75, 75, 76, 76, 79, 79, 81, 81, 87, 87, 98, 98, 103, 103, 103, 103, 105, 105, 108, 108, 108, 108, 114, 114, 142, 142, 144, 144, 158, 158, 159, 159, 183, 183, 183, 183, 192, 192, 193, 193, 211, 211, 212, 212, 214, 214, 216, 216, 231, 231, 233, 233, 242, 242, 243, 243, 273, 273, 273, 273, 356, 356, 356, 356, 409, 409, 409, 409, 435, 435, 442, 442, 457, 457, 466, 466], "q = (0, 1/2, 0)": [36, 36, 42, 42, 46, 46, 49, 49, 53, 53, 55, 55, 57, 57, 61, 61, 64, 64, 71, 71, 73, 73, 77, 77, 79, 79, 81, 81, 90, 90, 100, 100, 103, 103, 103, 103, 105, 105, 107, 107, 109, 109, 118, 118, 143, 143, 145, 145, 155, 155, 159, 159, 182, 182, 183, 183, 191, 191, 193, 193, 212, 212, 212, 212, 214, 214, 215, 215, 227, 227, 239, 239, 242, 242, 243, 243, 270, 270, 275, 275, 355, 355, 356, 356, 409, 409, 409, 409, 435, 435, 442, 442, 456, 456, 466, 466], "q = (1/2, 0, 0)": [36, 38, 39, 43, 49, 49, 50, 50, 51, 53, 53, 56, 59, 62, 63, 64, 65, 67, 69, 69, 71, 76, 77, 77, 82, 85, 85, 89, 90, 92, 92, 94, 95, 96, 98, 100, 101, 102, 107, 108, 108, 111, 113, 116, 151, 152, 154, 157, 160, 162, 162, 163, 164, 167, 168, 168, 170, 170, 175, 176, 207, 207, 208, 209, 212, 215, 218, 221, 230, 230, 233, 235, 238, 240, 241, 244, 278, 282, 285, 286, 354, 356, 356, 357, 416, 420, 420, 421, 422, 422, 433, 436, 457, 464, 465, 471], "q = (1/2, 1/2, 0)": [38, 38, 46, 46, 49, 49, 53, 53, 58, 58, 60, 60, 63, 63, 64, 64, 66, 66, 68, 68, 78, 78, 83, 83, 86, 86, 91, 91, 93, 93, 96, 96, 98, 98, 101, 101, 103, 103, 106, 106, 109, 109, 111, 111, 146, 146, 149, 149, 157, 157, 158, 158, 184, 184, 187, 187, 189, 189, 190, 190, 211, 211, 213, 213, 218, 218, 221, 221, 224, 224, 229, 229, 233, 233, 235, 235, 277, 277, 282, 282, 350, 350, 352, 352, 417, 417, 422, 422, 434, 434, 440, 440, 453, 453, 461, 461], "q = (1/2, 0, 1/2)": [38, 38, 39, 39, 48, 48, 51, 51, 53, 53, 54, 54, 62, 62, 64, 64, 65, 65, 68, 68, 74, 74, 78, 78, 83, 83, 88, 88, 90, 90, 92, 92, 96, 96, 99, 99, 105, 105, 106, 106, 109, 109, 113, 113, 152, 152, 155, 155, 160, 160, 162, 162, 166, 166, 169, 169, 170, 170, 175, 175, 207, 207, 208, 208, 214, 214, 219, 219, 230, 230, 235, 235, 240, 240, 241, 241, 282, 282, 285, 285, 355, 355, 356, 356, 417, 417, 421, 421, 422, 422, 436, 436, 460, 460, 468, 468], "q = (1/2, 1/2, 1/2)": [40, 40, 43, 43, 49, 49, 54, 54, 59, 59, 60, 60, 61, 61, 64, 64, 66, 66, 68, 68, 82, 82, 83, 83, 86, 86, 87, 87, 94, 94, 95, 95, 99, 99, 101, 101, 105, 105, 106, 106, 109, 109, 110, 110, 145, 145, 148, 148, 158, 158, 158, 158, 185, 185, 186, 186, 189, 189, 190, 190, 211, 211, 212, 212, 219, 219, 221, 221, 224, 224, 227, 227, 234, 234, 234, 234, 279, 279, 280, 280, 351, 351, 351, 351, 417, 417, 421, 421, 437, 437, 438, 438, 456, 456, 458, 458]}, "dispersion_cm-1": {"(ζ, 0, 0)": {"ζ = 0": [0, 0, 0, 21, 45, 46, 47, 49, 49, 51, 53, 54, 59, 59, 63, 64, 66, 67, "…", 444, 458, 464, 474, 482], "ζ = 1/4*": [22, 27, 28, 45, 46, 47, 49, 49, 54, 55, 56, 56, 58, 58, 61, "…", 440, 458, 461, 473, 476], "ζ = 1/2": [36, 38, 39, 43, 49, 49, 50, 50, 51, 53, 53, 56, 59, 62, 63, "…", 436, 457, 464, 465, 471]}, "(0, ζ, 0)": {"ζ = 0": [0, 0, 0, 21, 46, 47, 49, 49, 50, 51, 53, 54, 59, 60, 63, 64, 67, 68, "…", 448, 458, 466, 471, 482], "ζ = 1/4*": [18, 25, 34, 41, 46, 47, 48, 50, 51, 52, 52, 55, 57, 58, 61, "…", 447, 454, 465, 469, 472], "ζ = 1/2": [36, 36, 42, 42, 46, 46, 49, 49, 53, 53, 55, 55, 57, 57, 61, 61, 64, 64, 71, 71, 73, 73, 77, 77, 79, 79, 81, 81, 90, 90, "…", 409, 409, 435, 435, 442, 442, 456, 456, 467, 467]}, "(0, 0, ζ)": {"ζ = 0": [0, 0, 0, 21, 45, 46, 47, 49, 49, 51, 53, 54, 59, 59, 63, 64, 66, 67, "…", 425, 458, 464, 482, 489], "ζ = 1/4*": [9, 17, 19, 27, 43, 45, 47, 47, 49, 50, 51, 56, 59, 59, 62, "…", 424, 459, 463, 483, 488], "ζ = 1/2": [16, 16, 32, 32, 46, 46, 48, 48, 50, 50, 53, 53, 57, 57, 61, 61, 66, 66, 69, 69, 73, 73, 74, 74, 78, 78, 80, 80, 83, 83, "…", 411, 411, 421, 421, 424, 424, 460, 460, 486, 486]}}, "density_of_states": {"bin_width_cm-1": 25, "percent_of_modes": [0, 7, 15, 13, 10, 3, 8, 6, 9, 8, 1, 3, 0, 0, 4, 0, 5, 4, 4, 0]}, "mean_frequency_cm-1": 181, "mean_frequency_by_element_cm-1": {"Ag": 77, "Ba": 85, "Al": 332, "S": 217}, "debye_temperature_of_the_mean_frequency_K": 347, "widest_gap_cm-1": 61, "branch_groups": [{"branches": 44, "range_cm-1": [0, 123], "kinetic_energy_percent": {"Ba": 49, "Ag": 25, "S": 24}}, {"branches": 16, "range_cm-1": [142, 196], "kinetic_energy_percent": {"S": 76, "Ba": 12, "Al": 11}}, {"branches": 16, "range_cm-1": [205, 251], "kinetic_energy_percent": {"S": 83, "Al": 12}}, {"branches": 4, "range_cm-1": [270, 289], "kinetic_energy_percent": {"S": 87}}, {"branches": 4, "range_cm-1": [350, 363], "kinetic_energy_percent": {"S": 95}}, {"branches": 12, "range_cm-1": [408, 489], "kinetic_energy_percent": {"Al": 59, "S": 41}}], "zero_point_energy_meV_per_atom": 33.7, "vibrational_free_energy_meV_per_atom": {"50 K": 33, "100 K": 28, "200 K": 6, "298 K": -26, "600 K": -166, "1000 K": -410}, "vibrational_entropy_J_per_K_mol_atoms": {"50 K": 5.5, "100 K": 14.0, "200 K": 26.8, "298 K": 35.6, "600 K": 52.2, "1000 K": 64.7}, "isochoric_heat_capacity_J_per_K_mol_atoms": {"50 K": 8.9, "100 K": 15.5, "200 K": 21.0, "298 K": 22.9, "600 K": 24.4, "1000 K": 24.7}, "isochoric_specific_heat_at_298_K_J_per_g_K": 0.341, "mean_on_site_force_constant_N_per_m": {"Ag": 52, "Ba": 71, "Al": 203, "S": 110}, "rms_displacement_along_one_axis_at_298_K_Å": {"Ag": 0.14, "Ba": 0.114, "Al": 0.097, "S": 0.12}, "rms_displacement_along_one_axis_at_0_K_Å": {"Ag": 0.05, "Ba": 0.042, "Al": 0.051, "S": 0.057}, "rms_displacement_by_axis_at_298_K_Å": {"Ag": {"a": 0.123, "b": 0.169, "c": 0.124}, "Ba": {"a": 0.092, "b": 0.138, "c": 0.104}, "Al": {"a": 0.091, "b": 0.104, "c": 0.094}, "S": {"a": 0.104, "b": 0.143, "c": 0.109}}}, "structure": {"cell": {"a": 8.248, "b": 7.039, "c": 14.563, "beta": 106.54}, "sites": [["Ag", "4e", 0.1877, 0.2322, 0.1246], ["Ba", "4e", 0.0612, 0.2186, 0.3765], ["Ba", "4e", 0.4422, 0.715, 0.1363], ["Al", "4e", 0.3048, 0.7357, 0.3645], ["S", "4e", 0.1247, 0.7432, 0.9569], ["S", "4e", 0.2444, 0.5304, 0.755], ["S", "4e", 0.2525, 0.018, 0.7686], ["S", "4e", 0.4216, 0.2423, 0.5467]], "relaxed_in": "r²SCAN+rVV10", "starting_structure": "a guess, made by putting other elements into another crystal's structure, and relaxing or resizing it with learned potentials"}, "ground_state": {"method": "r²SCAN+rVV10", "program": "dft", "energy_above_hull_meV_per_atom": 0, "magnetic_order": "none"}, "notes_on_the_results": {"notes": ["The zone's boundary is listed only where a wave doubles the cell. The softest mode there has 59% of its kinetic energy on Ba, 21% on Ag and 16% on S, and moves the atoms mostly along b."]}, "run_times": {"this_property": ["r²SCAN+rVV10 single point, 218 runs: from 30 s (32 atoms, 64 k-points) to 6.6 min (64 atoms, 32 k-points) on 16 vCPUs, summing to 7.7 h.", "r²SCAN DFPT permittivity and Born charges with their ground state (32 atoms, 24 k-points, further k-points of its own for the field's response): 2.0 min on 16 vCPUs (Intel Xeon).", "phonopy, phonon spectrum and thermal properties from given force constants (32 atoms): 8 s on 4 vCPUs (AMD EPYC).", "phonopy, phonon density of states from given force constants (32 atoms): 3 s on 4 vCPUs (AMD EPYC).", "phonopy, phonon dispersion from given force constants (32 atoms): 2 s on 4 vCPUs (AMD EPYC).", "Together these used 124 vCPU-hours."]}}